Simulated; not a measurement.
{"formula": "KLa9Si6O26", "space_group": "P3", "property": "Bader charges", "method": {"name": "r²SCAN, with Bader's analysis of the density", "program": "our DFT code", "known_error": "In our tests on over 100 crystals, our DFT code's and VASP's mean charges of an element differed by 0.01 e in the median, and by about 0.3 e at most, in perchlorates, where our DFT code's match a calculation with all the electrons."}, "notes": ["Sites are numbered by element in the order of the structure's list, and are given only where an element's atoms differ by 0.05 e or more.", "A Bader charge is not an oxidation state: in a salt it's usually smaller, and in an alloy it also counts how the atoms share the space.", "Our own script averages the atoms' charges, and gives any maximum of the density on a bond between two like atoms of a non-metal or metalloid to those atoms.", "The remaining notes are on the crystal's structure and ground state.", "The gap in r²SCAN is typically 20 to 30% too narrow, by our tests."], "structure": {"cell": {"a": 9.714, "c": 7.27}, "sites": [["K", "1a", 0, 0, -0.0013], ["La", "1a", 0, 0, 0.4983], ["La", "1b", "1/3", "2/3", 0.0035], ["La", "1b", "1/3", "2/3", 0.5042], ["La", "3d", 0.4191, 0.3177, 0.7559], ["La", "3d", 0.4347, 0.0908, 0.2514], ["Si", "3d", 0.0383, 0.7321, 0.2551], ["Si", "3d", 0.0665, 0.3658, 0.7466], ["O", "1c", "2/3", "1/3", 0.261], ["O", "1c", "2/3", "1/3", 0.7505], ["O", "3d", 0.0079, 0.4215, 0.9292], ["O", "3d", 0.0231, 0.4402, 0.5682], ["O", "3d", 0.0761, 0.2188, 0.2659], ["O", "3d", 0.1549, 0.6549, 0.2519], ["O", "3d", 0.1927, 0.0165, 0.7302], ["O", "3d", 0.1984, 0.7388, 0.7575], ["O", "3d", 0.3273, 0.2481, 0.4348], ["O", "3d", 0.3392, 0.2574, 0.0796]], "relaxed_in": "r²SCAN", "starting_structure": "a guess, made by putting other elements into another crystal's structure, and relaxing or resizing it with learned potentials"}, "values": {"mean_charges_e": {"K": 0.84, "La": 2.23, "Si": 3.3, "O": -1.56}, "charges_of_unlike_sites_e": {"O1": -1.35, "O2": -1.36, "O3": -1.58, "O4": -1.58, "O5": -1.59, "O6": -1.58, "O7": -1.6, "O8": -1.57, "O9": -1.58, "O10": -1.58}, "mean_basin_volumes_Å3": {"K": 16.8, "La": 18.4, "Si": 2.8, "O": 15.2}}, "ground_state": {"method": "r²SCAN", "program": "our DFT code", "energy_above_hull_meV_per_atom": 0, "magnetic_order": "none"}, "run_times": {"this_property": ["Our DFT code, r²SCAN single point with Bader charges (42 atoms, 80 k-points): 39 s on 16 vCPUs (Intel Xeon)."]}}